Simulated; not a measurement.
{"property": "nucleation of a metal on a surface: a small cluster, flat against heaped", "metal": "Sn", "atoms": 6, "substrate": "α-cristobalite SiO₂(101) with 4.9 F per nm²", "series": ["Sn clusters on α-cristobalite SiO₂(101) with 4.9 F per nm², by the number of atoms", "Clusters of 6 atoms on α-cristobalite SiO₂(101) with 4.9 F per nm², by the metal", "Clusters of 6 Sn atoms, by the substrate"], "slab": "The slab was cut from the bulk crystal, with two sheets of tetrahedra. Its lowest layers are held at the bulk's places, and their cut bonds are capped with H. Its top was annealed with the learned potential PET-MAD-S 1.6, and r²SCAN+rVV10 then chose among several forms. Its cell has 104 atoms.", "method": "Plane-wave PAW DFT, with a dipole correction, a 2×2 k-mesh and 0.03 eV of Gaussian smearing, from which the energies are extrapolated to none. r²SCAN+rVV10 (cutoff 570 eV) chose the structures. PBEsol (510 eV) and rev-vdW-DF2 (510 eV) relaxed those again wherever they give a value, with no wider search. All are on r²SCAN+rVV10's lattice. HSE06+D3(BJ) (510 eV) gives single points on r²SCAN+rVV10's structures. In the DFT code each final energy had a search for lower electronic states with collinear spins, which doesn't try every magnetic order. There is no spin–orbit, zero-point or thermal term, and no vibrations were calculated. The free atom is in each method's lowest state, which needn't be the real atom's.", "search": "The learned potentials PET-MAD-S v1.6.0 and PET-OMat-S v1.0.0 (with D3) and a third one relaxed 490 random, grown and altered starts, and any that split or came within 4.3 Å of its periodic image was dropped. r²SCAN+rVV10 at 450 eV on a 1×1 k-mesh shifted off Γ began to relax 19 of their low structures, and went on with 8, of which 4 had the full settings. A potential also chose some of the relaxations' steps, but every structure here ends on DFT's own forces (at most 0.06 eV/Å, or 0.08 in the other relaxed methods).", "definitions": "A cluster is heaped if an atom sits on top of others, or stands over 1.2 Å above one and clearly further from the slab, so an upright one counts. Any other is called flat, and can be tilted, puckered or even three-dimensional. Either may be a saddle. One under which a bond of the slab has parted counts apart, as reacted. Reactions, alloying and defects weren't searched for. But for their difference, the energies are of the lower of flat and heaped, and a positive binding is a gain.", "known_errors": "This method missed our own marks against measurements. In r²SCAN+rVV10, dimers' binding on metals had a median error of 47% (0.09 eV; always guessing the measured median gives 34%), too strong in 6 of 14, with the right sign in 10 of 11 changes over 0.1 eV. Lone atoms' binding, nearly all on metals, had a median error of 26% (0.53 eV; always guessing the measured median gives 15%), too strong in 21 of 26, with the right sign in 48 of 62 changes over 0.1 eV. Whether the flat cluster of six is the lower gave the observed wetting in 50 of 59 pairs, and wrongly said 'wets' in 9 and 'does not wet' in 0, while guessing that metals alone are wetted gets 50. No nitride, silica or passivated face was among these. A search of twice the effort from another seed, on 25 random pairs of this sort, ended over 0.1 eV lower for 8 of 129 structures and as much higher for 1 (by at most 1.2 eV, or 11% of that one's binding against free atoms). It found 6 forms that the first hadn't, and missed 3. With a denser mesh (and a metal one layer thicker) or a wider sheet, the binding per atom of 12 clusters of four against free atoms moved by at most 0.09 eV (2%). Heaped less flat moved by at most 0.11 eV (10% of its mean size), but for one case whose new search missed the lowest heap, by 2.0 eV.", "doubts": ["Some of these results are doubtful; see the notes after them."], "note": "Its flat form's atoms differ in height by 0.9 Å, so that form isn't a level layer.", "energies_eV": {"heaped less flat, for the whole cluster (positive if flat is lower)": {"r²SCAN+rVV10": -1.55, "PBEsol": -1.66, "rev-vdW-DF2": -1.44, "HSE06+D3(BJ)": -1.49}, "binding per atom, against lone adatoms": {"r²SCAN+rVV10": 2.46, "PBEsol": 2.76, "rev-vdW-DF2": 2.47, "HSE06+D3(BJ)": 2.4}, "binding of the last atom, against a lone adatom": {"r²SCAN+rVV10": 3.42, "PBEsol": 3.75, "rev-vdW-DF2": 3.34}, "binding per atom, against free atoms": {"r²SCAN+rVV10": 2.76, "PBEsol": 2.92, "rev-vdW-DF2": 2.73, "HSE06+D3(BJ)": 2.76}, "binding against two clusters, of 4 and 2 atoms": {"r²SCAN+rVV10": 4.18, "PBEsol": 4.51, "rev-vdW-DF2": 3.91, "HSE06+D3(BJ)": 4.01}, "binding against two clusters, of 3 and 3 atoms": {"r²SCAN+rVV10": 4.53, "PBEsol": 5.08, "rev-vdW-DF2": 4.4}}, "agreement_on_the_sign": {"heaped less flat, for the whole cluster (positive if flat is lower)": "all 4 methods agree", "binding per atom, against lone adatoms": "all 4 methods agree"}, "structures_in_r²SCAN+rVV10": {"surface_cell_ang": [[12.86, 0.0], [-2.05, 12.69]], "flat": {"shape": "three-dimensional", "raised_atoms": 0, "distances_between_neighbours_ang": [2.73, 2.73, 2.86, 2.87, 2.88, 2.88, 2.97, 3.01, 3.02], "each_atom's_nearest_in_the_slab_ang": ["F 3.27", "F 3.80", "F 3.61", "O 3.65", "F 3.76", "F 3.24"], "heights_over_the_clean_slab's_highest_atom_but_H_ang": [2.69, 2.0, 2.09, 2.1, 2.11, 2.91], "largest_move_of_a_slab_atom_but_H_ang": 0.11, "bader_charge_e": 0.16, "atoms'_Hirshfeld_moments_muB": [0.0, 0.0, 0.0, 0.0, 0.0, 0.0], "moment_of_the_cell_muB": 0.0, "highest_filled_and_lowest_empty_level_on_the_mesh_from_the_vacuum_eV": [-4.81, -3.59], "binding_within_the_cluster_lifted_off_and_frozen_eV": 14.36, "binding_of_that_frozen_cluster_to_the_slab_eV": 0.63, "distance_to_its_periodic_image_ang": 7.9, "atoms_from_its_middle_ang": ["Sn 2.42 0.43 0.37", "Sn -0.18 1.47 -0.32", "Sn -2.77 2.32 -0.23", "Sn 2.75 -2.35 -0.21", "Sn 0.17 -1.48 -0.21", "Sn -2.38 -0.39 0.60"], "nearest_slab_atoms_ang": ["F -2.93 -1.64 -2.34", "F 2.64 1.09 -2.82", "F -1.12 4.24 -2.81", "O 2.31 -3.25 -3.72"]}, "heaped": {"shape": "three-dimensional", "raised_atoms": 3, "distances_between_neighbours_ang": [2.87, 2.88, 2.88, 2.89, 2.89, 2.89, 2.9, 2.9, 3.25, 3.26, 3.34, 3.37, 3.39], "each_atom's_nearest_in_the_slab_ang": ["F 4.62", "F 5.13", "O 3.60", "F 3.67", "F 3.55", "F 5.17"], "heights_over_the_clean_slab's_highest_atom_but_H_ang": [4.02, 4.5, 1.71, 1.78, 2.16, 4.5], "largest_move_of_a_slab_atom_but_H_ang": 0.08, "bader_charge_e": 0.11, "atoms'_Hirshfeld_moments_muB": [0.0, 0.0, 0.0, 0.0, 0.0, 0.0], "moment_of_the_cell_muB": 0.0, "highest_filled_and_lowest_empty_level_on_the_mesh_from_the_vacuum_eV": [-5.3, -3.48], "binding_within_the_cluster_lifted_off_and_frozen_eV": 16.06, "binding_of_that_frozen_cluster_to_the_slab_eV": 0.49, "distance_to_its_periodic_image_ang": 9.6, "atoms_from_its_middle_ang": ["Sn -0.92 -1.10 0.90", "Sn 1.84 -0.38 1.39", "Sn 0.64 -1.78 -1.40", "Sn -1.87 0.46 -1.33", "Sn 0.93 1.05 -0.95", "Sn -0.62 1.75 1.39"], "nearest_slab_atoms_ang": ["F 3.04 -0.05 -3.59", "O -1.04 -1.15 -4.53", "F -0.76 3.13 -3.59", "F -2.54 -2.68 -3.12", "F 2.85 3.67 -3.12"]}}, "states_in_HSE06+D3(BJ)": {"flat": {"moment_of_the_cell_muB": 0.0, "highest_filled_and_lowest_empty_level_on_the_mesh_from_the_vacuum_eV": [-4.86, -3.4]}, "heaped": {"moment_of_the_cell_muB": 0.0, "highest_filled_and_lowest_empty_level_on_the_mesh_from_the_vacuum_eV": [-5.46, -3.25]}, "clean slab": {"band_edges_from_the_vacuum_on_a_2x2_mesh_through_Gamma_eV": [-10.29, -2.06]}, "D3's_part_of_heaped_less_flat_which_can_jump_with_coordination_eV": 0.23}, "lone_adatom": {"binding_against_the_free_atom_eV": {"r²SCAN+rVV10": 0.3, "PBEsol": 0.16, "rev-vdW-DF2": 0.26, "HSE06+D3(BJ)": 0.36}, "in_r²SCAN+rVV10": {"each_atom's_nearest_in_the_slab_ang": ["F 2.73"], "heights_over_the_clean_slab's_highest_atom_but_H_ang": [1.54], "largest_move_of_a_slab_atom_but_H_ang": 0.04, "bader_charge_e": 0.06, "atoms'_Hirshfeld_moments_muB": [1.8], "moment_of_the_cell_muB": 2.0, "highest_filled_and_lowest_empty_level_on_the_mesh_from_the_vacuum_eV": [-4.48, -3.56]}}, "free_atom's_unpaired_electrons": {"r²SCAN+rVV10": 2.0, "PBEsol": 2.0, "rev-vdW-DF2": 2.0, "HSE06+D3(BJ)": 2.0}, "clean_slab_in_r²SCAN+rVV10": {"band_edges_from_the_vacuum_on_a_2x2_mesh_through_Gamma_eV": [-9.39, -2.32]}, "other_runs": "Those of the lone adatom, the clean slab and the other references are in this pair's record of two atoms, and each smaller cluster's in its own.", "notes_on_the_results": {"doubts": ["The program questioned the state or energy of the free atom in PBEsol (fractionally_occupied_shell) and the free atom in rev-vdW-DF2 (fractionally_occupied_shell)."]}, "run_times": ["relaxations with a learned potential, and not DFT, 5 runs (110 atoms): 1 to 23 s each on one shared H100.", "search for a cluster's structures on the learned potential PET-MAD-S v1.6.0 (110 atoms): 931 s on 8 vCPUs (AMD EPYC).", "search for a cluster's structures on the learned potential PET-OMat-S v1.0.0 (110 atoms): 995 s on 8 vCPUs (AMD EPYC).", "r²SCAN+rVV10 points of a first look at a cluster, in the DFT code, 11 runs (110 atoms): 113 to 400 s each on 8 vCPUs (AMD EPYC, AMD EPYC 9755, Intel Xeon).", "r²SCAN+rVV10 points of a first look at a cluster (first steps chosen on PET-MAD-S v1.6.0, corrected to them), in the DFT code, 5 runs (110 atoms): 89 to 254 s each on 8 vCPUs (AMD EPYC, Intel Xeon).", "r²SCAN+rVV10 points of a first look at a cluster (first steps chosen on PET-OMat-S v1.0.0, corrected to them), in the DFT code, 3 runs (110 atoms): 129 to 254 s each on 8 vCPUs (AMD EPYC, Intel Xeon).", "r²SCAN+rVV10 points that relax a cluster, in the DFT code, 8 runs (110 atoms): 31 to 342 s each on 8 vCPUs (AMD EPYC, AMD EPYC 9755, Intel Xeon).", "r²SCAN+rVV10 points that relax a cluster, with the search for lower states, in the DFT code, 4 runs (110 atoms): 253 to 683 s each on 16 vCPUs (AMD EPYC, Intel Xeon, Intel Xeon Platinum 8375C).", "PBEsol points that relax a cluster, with the search for lower states, in the DFT code, 2 runs (110 atoms): 179 to 212 s each on 16 vCPUs (AMD EPYC, Intel Xeon 6975P-C).", "rev-vdW-DF2 points that relax a cluster, with the search for lower states, in the DFT code, 2 runs (110 atoms): 210 to 268 s each on 16 vCPUs (Intel Xeon).", "HSE06+D3(BJ) single point of a cluster on its slab, with the search for lower states, in the DFT code, 2 runs (110 atoms): 1,096 to 1,472 s each on 32 vCPUs (Intel Xeon).", "r²SCAN+rVV10 single points of a cluster lifted off its slab, with the search for lower states, in the DFT code, 2 runs (6 atoms): 82 to 106 s each on 8 vCPUs (AMD EPYC)."]}